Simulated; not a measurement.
{"material": "P6₃/mmc Sr(10-10) on Fm-3m RbBr(100)", "family": "metals on semiconductors and insulators", "design": {"substrate": "RbBr", "film": "Sr", "fit": 1}, "method": "One abrupt interface between two stoichiometric slabs in vacuum, at 0 K, with the film strained to the substrate. Indices are on the axes of each space group's standard setting. Each crystal was relaxed beforehand in r²SCAN+rVV10 in VASP. The learned potential PET-MAD ranked its faces and endings, and with D3 chose the arrangement, and but for magnetic metals and some other magnets set the film's thinning and inner displacements and each slab's far face, which DFT holds as they are. r²SCAN+rVV10 in our DFT code (PAW, 480 eV, dipole correction) relaxed up to 6 Å on each side of the interface, and the same atoms of each slab alone, for up to three pairs of endings. The values are those of the pair with the highest work of separation less the cost of its two cuts, which is the potential's less what the bare slabs gain in DFT. Band edges are those of the unstrained bulk crystals in HSE06, plus any spin–orbit shift from r²SCAN in VASP, lined up by the atoms' potentials in each slab's middle, and followed to the interface along any field there.", "check_against_measurements": {"summary": "The barriers were compared with published measurements on 249 pairs, whatever face was measured and with a pair's two barriers related by its measured gap, and were 0.45 eV off for electrons and 0.53 for holes (root mean square), with the largest misses on wide gaps. Their differences between two substrates under one metal beat predicting none, though for electrons only narrowly without the gaps of over 5 eV, but those between two metals on one substrate didn't: they were 0.44 eV off against 0.38, though 70% of those measured at 0.2 eV or more had the right sign. The works were compared with those of 62 pairs, mostly from liquid drops on ceramics or glass and then raised by 28% (the median by which the solid metals' calculated surface energies exceed their liquids' measured surface tensions), and were 0.76 J/m² too high on average, most of all on nitrides, SiC and diamond, and their differences were worse than predicting none (1.04 against 0.54 J/m²). The dipole is unchecked. Where two metals' barriers were calculated to differ by 0.65 eV or more, the measured difference was typically a third of that, so a ranking of metals is the calculation's, and may not hold in real contacts. The 25 electron barriers that were calculated at 0.6 eV or less, with 1.5 eV or more for holes, were 0.5 eV too low on average. About a fifth of the library was added after this comparison: most of its magnets, ordered alloys and semimetals, every crystal of over 24 atoms, and those with Pr, Nd or a noble gas. Eleven electron barriers with those metals, seven of them Cr's, were then 0.77 eV off, or 0.43 without Cr on BN, which was 2.2 eV too low. Three more were stopped unfinished.", "properties": {"electron barrier": {"bar": "missed, with an error in a change of substrate of 0.63 eV, against a bar of 0.40 and 1.31 for predicting no change", "least_change_taken_as_resolved": "0.65 eV"}, "hole barrier": {"bar": "missed, with an error in a change of substrate of 0.80 eV, against a bar of 0.40 and 1.71 for predicting no change", "least_change_taken_as_resolved": "0.8 eV"}}, "failed": {"a barrier's change between two metals on one substrate": "an error of 0.44 eV, against a bar of 0.40 and 0.38 for predicting no change", "work of separation": "an error in a change of 1.04 J/m², against a bar of 0.45 and 0.54 for predicting no change"}}, "known_limit": "Against measurements of liquid metals on crystals with a gap, this method's works of separation did worse than predicting no change. They are those of ideal, clean faces, and can be many times the measured ones, above all on diamond, SiC and nitrides. Our DFT code often warns that a k-mesh, which is shifted off Γ, lacks the crystal's symmetry. For 107 bulk crystals with that warning, the HSE06 gaps were within 0.1 eV of VASP's. Its effect on the slabs is untested.", "warnings": ["Nothing tests how far the two crystals would react in time, or whether this interface could be grown. Other faces, endings or oxygen contents can give very different values."], "substrate": {"formula": "RbBr", "space_group": "Fm-3m", "lattice_lengths_A": [6.857, 6.857, 6.857], "face": "(100)", "cells_in_the_ending": 1, "outer_planes_before_relaxing": "RbBr, RbBr at 3.4 Å", "on_the_relaxed_bare_face": "each element's outermost atom lies at a depth of 0.0 Å for Br and 0.0 Å for Rb", "hse06_gap_eV": 5.36, "r2scan_rvv10_gap_without_spin_orbit_coupling_eV": 4.85, "spin_orbit_coupling_included": true, "bare_ionisation_energy_eV": 6.38, "bare_electron_affinity_eV": 1.02}, "film": {"formula": "Sr", "space_group": "P6_3/mmc", "lattice_lengths_A": [4.275, 4.275, 7.102], "face": "(10-10)", "cells_in_the_ending": 1, "outer_planes_before_relaxing": "Sr, Sr at 1.2 Å", "note": "The lattice lengths are the unstrained crystal's, and the bare levels the strained film's.", "bare_work_function_eV": 2.64}, "fit": "5 cells of Sr(10-10) on 6 of RbBr(100), with [0001] along [001], in 141.0 Å² and 112 atoms; the film is strained by −3.5% and −3.8% in the plane and +2.4% along its normal", "values": {"electron_barrier_eV": 0.32, "hole_barrier_eV": 5.04, "work_of_separation_J_per_m2": 0.24, "shortest_distance_across_A": 3.28, "interface_dipole_eV": 1.3}, "standard_errors": {}, "definitions": {"electron_barrier_eV": "The substrate's conduction edge less the Fermi level.", "hole_barrier_eV": "The Fermi level less the substrate's valence edge.", "work_of_separation_J_per_m2": "The energy to part the interface into two relaxed slabs, with the film still strained.", "shortest_distance_across_A": "The shortest distance between an atom of the substrate and one of the film.", "interface_dipole_eV": "How far joining raises the film's levels against the substrate's, from where a common vacuum level puts them."}, "search": ["the learned potential PET-MAD, with D3's dispersion, relaxed 32 placings, and has a work of separation of 0.29 J/m² for this one", "RbBr ends, before relaxing and in one cell of its face, in RbBr, RbBr at 3.4 Å", "Sr ends, before relaxing and in one cell of its face, in Sr, Sr at 1.2 Å"], "other_endings": [], "bonding": "shortest distance across 3.28 Å (Sr–Br, the film's atom first); contacts within 1.17 times their covalent radii and 0.7 Å of both atoms' shortest: Sr–Br 3.5 per nm² at 3.28–3.43 Å, Sr–Rb 4.3 per nm² at 3.94–4.80 Å", "structure": {"cell_A": [[4.848, 4.848, 0.0], [-14.545, 14.545, 0.0], [0.0, 0.0, 46.08]], "symbols": "Rb Br Rb Br Rb Br Rb Br Rb Br Rb Br Rb Br Rb Br Rb Br Rb Br Rb Br Rb Br Rb Br Rb Br Rb Br Rb Br Rb Br Rb Br Rb Br Rb Br Rb Br Rb Br Rb Br Rb Br Rb Br Rb Br Rb Br Rb Br Rb Br Rb Br Rb Br Rb Br Rb Br Rb Br Rb Br Rb Br Sr Sr Sr Sr Sr Sr Sr Sr Sr Sr Sr Sr Sr Sr Sr Sr Sr Sr Sr Sr Sr Sr Sr Sr Sr Sr Sr Sr Sr Sr Sr Sr Sr Sr Sr Sr Sr Sr Sr Sr", "substrate_atoms": 72, "positions_from_the_learned_potential_A": [[-7.27, 12.12, 6.61], [-4.85, 14.54, 6.61], [-9.69, 9.71, 10.02], [-7.28, 12.12, 10.03], [-7.27, 12.12, 13.46], [-9.7, 9.7, 13.46], [-9.7, 9.7, 16.89], [-7.27, 12.12, 16.89], [-7.2, 12.19, 20.25], [-9.6, 9.74, 20.42], [-9.39, 10.02, 23.71], [-6.93, 12.41, 23.89], [-12.12, 12.12, 6.61], [-9.7, 14.54, 6.61], [-9.69, 14.55, 10.02], [-7.28, 16.97, 10.03], [-12.12, 12.12, 13.46], [-9.7, 14.54, 13.46], [-9.7, 14.54, 16.89], [-12.12, 12.12, 16.89], [-7.35, 16.86, 20.23], [-9.8, 14.44, 20.45], [-10.0, 14.25, 23.75], [-7.56, 16.65, 23.8], [-2.42, 7.27, 6.61], [-0.0, 9.7, 6.61], [-4.84, 4.86, 10.02], [-2.43, 7.27, 10.03], [-2.42, 7.27, 13.46], [-4.85, 4.85, 13.46], [-4.85, 4.85, 16.89], [-2.42, 7.27, 16.89], [-2.33, 7.36, 20.23], [-4.75, 4.93, 20.4], [-4.45, 5.21, 23.66], [-1.99, 7.67, 24.34], [-7.27, 7.27, 6.61], [-4.85, 9.7, 6.61], [-4.84, 9.71, 10.02], [-2.43, 12.12, 10.03], [-7.27, 7.27, 13.46], [-4.85, 9.7, 13.46], [-4.85, 9.7, 16.89], [-2.42, 12.12, 16.89], [-2.51, 12.02, 20.25], [-4.92, 9.58, 20.45], [-5.17, 9.41, 23.74], [-2.66, 11.73, 23.95], [2.42, 2.42, 6.61], [4.85, 4.85, 6.61], [-14.53, 14.55, 10.02], [2.42, 2.42, 10.03], [2.42, 2.42, 13.46], [0.0, 0.0, 13.46], [0.0, 0.0, 16.89], [2.42, 2.42, 16.89], [2.49, 2.5, 20.25], [-14.47, 14.61, 20.41], [-14.19, 14.82, 23.69], [2.71, 2.77, 23.88], [-2.42, 2.42, 6.61], [-0.0, 4.85, 6.61], [0.01, 4.86, 10.02], [2.42, 7.27, 10.03], [-2.42, 2.42, 13.46], [0.0, 4.85, 13.46], [0.0, 4.85, 16.89], [2.42, 7.27, 16.89], [2.34, 7.17, 20.25], [-0.11, 4.75, 20.45], [-0.26, 4.52, 23.75], [2.09, 7.01, 23.98], [0.78, 1.73, 39.47], [-9.89, 17.25, 38.1], [-0.68, 3.19, 35.78], [3.2, 4.16, 34.34], [0.78, 1.73, 31.95], [-9.88, 17.26, 30.49], [-0.73, 3.13, 28.23], [3.05, 3.98, 26.78], [-2.13, 4.64, 39.47], [1.75, 5.61, 38.1], [-3.59, 6.1, 35.78], [0.29, 7.07, 34.34], [-2.13, 4.64, 31.95], [1.7, 5.59, 30.47], [-3.52, 6.16, 28.18], [0.35, 7.12, 26.68], [-5.04, 7.55, 39.47], [-1.16, 8.52, 38.1], [-6.5, 9.01, 35.78], [-2.62, 9.98, 34.34], [-5.04, 7.55, 31.95], [-1.12, 8.56, 30.45], [-6.55, 8.95, 28.24], [-2.55, 10.03, 26.66], [-7.95, 10.45, 39.47], [-4.07, 11.43, 38.1], [-9.41, 11.91, 35.78], [-5.53, 12.89, 34.34], [-7.95, 10.46, 31.95], [-4.09, 11.38, 30.47], [-9.4, 11.92, 28.25], [-5.7, 12.71, 26.79], [-10.85, 13.36, 39.47], [-6.98, 14.34, 38.1], [-12.31, 14.82, 35.78], [-8.44, 15.8, 34.34], [-10.86, 13.37, 31.95], [-6.97, 14.34, 30.49], [-12.3, 14.83, 28.25], [-8.25, 15.96, 26.79]], "relaxed_positions_A": [[-7.27, 12.12, 6.61], [-4.85, 14.54, 6.61], [-9.69, 9.71, 10.02], [-7.28, 12.12, 10.03], [-7.27, 12.12, 13.46], [-9.7, 9.7, 13.46], [-9.7, 9.7, 16.89], [-7.27, 12.12, 16.89], [-7.18, 12.19, 20.31], [-9.61, 9.77, 20.31], [-9.39, 9.98, 23.72], [-6.93, 12.37, 23.73], [-12.12, 12.12, 6.61], [-9.7, 14.54, 6.61], [-9.69, 14.55, 10.02], [-7.28, 16.97, 10.03], [-12.12, 12.12, 13.46], [-9.7, 14.54, 13.46], [-9.7, 14.54, 16.89], [-12.12, 12.12, 16.89], [-7.35, 16.88, 20.3], [-9.78, 14.46, 20.32], [-9.96, 14.26, 23.73], [-7.53, 16.69, 23.71], [-2.42, 7.27, 6.61], [-0.0, 9.7, 6.61], [-4.84, 4.86, 10.02], [-2.43, 7.27, 10.03], [-2.42, 7.27, 13.46], [-4.85, 4.85, 13.46], [-4.85, 4.85, 16.89], [-2.42, 7.27, 16.89], [-2.32, 7.37, 20.37], [-4.75, 4.94, 20.3], [-4.49, 5.18, 23.69], [-2.07, 7.61, 23.91], [-7.27, 7.27, 6.61], [-4.85, 9.7, 6.61], [-4.84, 9.71, 10.02], [-2.43, 12.12, 10.03], [-7.27, 7.27, 13.46], [-4.85, 9.7, 13.46], [-4.85, 9.7, 16.89], [-2.42, 12.12, 16.89], [-2.5, 12.03, 20.32], [-4.92, 9.6, 20.3], [-5.12, 9.42, 23.69], [-2.63, 11.77, 23.77], [2.42, 2.42, 6.61], [4.85, 4.85, 6.61], [-14.53, 14.55, 10.02], [2.42, 2.42, 10.03], [2.42, 2.42, 13.46], [0.0, 0.0, 13.46], [0.0, 0.0, 16.89], [2.42, 2.42, 16.89], [2.51, 2.5, 20.31], [-14.46, 14.62, 20.31], [-14.24, 14.83, 23.72], [2.69, 2.75, 23.73], [-2.42, 2.42, 6.61], [-0.0, 4.85, 6.61], [0.01, 4.86, 10.02], [2.42, 7.27, 10.03], [-2.42, 2.42, 13.46], [0.0, 4.85, 13.46], [0.0, 4.85, 16.89], [2.42, 7.27, 16.89], [2.34, 7.19, 20.33], [-0.09, 4.77, 20.3], [-0.25, 4.56, 23.69], [2.1, 7.05, 23.77], [0.77, 1.71, 39.59], [-9.9, 17.23, 38.22], [-0.69, 3.17, 35.9], [3.18, 4.15, 34.45], [0.76, 1.72, 32.07], [-9.9, 17.24, 30.58], [-0.73, 3.14, 28.31], [3.01, 3.95, 26.83], [-2.14, 4.62, 39.59], [1.74, 5.6, 38.22], [-3.6, 6.08, 35.9], [0.27, 7.06, 34.45], [-2.15, 4.63, 32.07], [1.7, 5.58, 30.56], [-3.56, 6.12, 28.3], [0.36, 7.13, 26.73], [-5.05, 7.53, 39.59], [-1.17, 8.51, 38.22], [-6.51, 8.99, 35.9], [-2.63, 9.96, 34.45], [-5.06, 7.54, 32.07], [-1.14, 8.54, 30.54], [-6.54, 8.95, 28.31], [-2.55, 10.05, 26.73], [-7.96, 10.44, 39.59], [-4.08, 11.41, 38.22], [-9.42, 11.9, 35.9], [-5.54, 12.87, 34.45], [-7.97, 10.45, 32.07], [-4.1, 11.38, 30.55], [-9.41, 11.9, 28.34], [-5.74, 12.69, 26.83], [-10.87, 13.35, 39.59], [-6.99, 14.32, 38.22], [-12.33, 14.81, 35.9], [-8.45, 15.78, 34.45], [-10.87, 13.36, 32.07], [-6.99, 14.33, 30.59], [-12.32, 14.82, 28.34], [-8.24, 15.99, 26.83]], "largest_force_eV_per_A": 0.033}, "run_times": ["structure search with the learned potential PET-MAD and D3 (112 atoms): 82 s on 16 vCPUs (AMD EPYC).", "r²SCAN+rVV10 potentials and edges of a bulk crystal in our DFT code (2 atoms): 4 s on 16 vCPUs (AMD EPYC).", "HSE06 band edges of a bulk crystal in our DFT code (2 atoms): 5 s on 16 vCPUs (AMD EPYC).", "r²SCAN+rVV10 relaxation of a slab in our DFT code, 2 runs (40 to 112 atoms): 77 to 1,611 s each on 16 vCPUs (AMD EPYC, Intel Xeon).", "r²SCAN+rVV10 single point of a slab in our DFT code (112 atoms): 849 s on 60 vCPUs (Intel Xeon).", "r²SCAN+rVV10 relaxation of a slab in our DFT code (72 atoms): 30 s on 16 vCPUs (AMD EPYC).", "r²SCAN+rVV10 single point of a slab in our DFT code (72 atoms): 62 s on 16 vCPUs (AMD EPYC).", "r²SCAN+rVV10 single point of a slab in our DFT code (40 atoms): 86 s on 16 vCPUs (AMD EPYC)."]}